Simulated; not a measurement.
{"formula": "Au2InBi", "space_group": "Pmmn", "property": "orbital make-up of the electronic states", "method": {"name": "r²SCAN, with Löwdin's projections of the states", "program": "our DFT code", "known_error": "In our tests on 61 crystals, our DFT code and VASP agreed within 0.05 eV on a centre and 1 point on a share nine times in ten, but another choice of orbitals often changes a share by 10 to 60% of itself, and typically moves a centre by 0.1 eV, or by 0.3 for an early metal's d and 0.7 for a metal's p."}, "notes": ["Our DFT code projects the states on free atoms' orbitals, made orthogonal by Löwdin's method, and our own script averages over energy, so counts and shares are approximate.", "A shell's centre is the mean energy of the middle 80% of its filled states, over all its element's atoms, and its marks are the means around their 10% and 90% points. Its count includes its share of the bonds, so a formally empty shell has one too.", "Energies are from the Fermi level, and states are counted down to −12 eV, or −17 for In 5s, In 5p, Bi 6s and Bi 6p. A shell may have gaps between its marks, so its centre is a mean and needn't be a level. Weight in a distant band can pull a mark far out, and the centre too.", "Densities of states are of both spins, and are converged to about 5%, except beside narrow peaks and in dips. Those at the Fermi level are averaged over about 0.1 eV, so beside a steep edge they take in its tail.", "The rest of the states lies in shells that aren't named, such as most elements' outer s, or in no orbital, as between the atoms. Most metals' empty p shells aren't projected on, so their neighbours' counts and shares take in part of that weight.", "These states are calculated without spin–orbit coupling, which would split Au 5d, Bi 6p and In 5p."], "caution": "The crystal's structure or ground state is in some doubt; see the notes after the results.", "structure": {"origin_choice": 2, "cell": {"a": 4.412, "b": 5.556, "c": 7.846}, "sites": [["Au", "4e", 0.25, 0.5024, 0.2331], ["In", "2a", 0.25, 0.25, 0.9188], ["Bi", "2b", 0.25, 0.75, 0.5808]], "relaxed_in": "r²SCAN", "starting_structure": "a guess, made by putting other elements into another crystal's structure, and relaxing or resizing it with learned potentials"}, "values": {"filled_shells": {"Au 5d": {"electrons_per_atom": 9.6, "centre_eV": -4.91, "lower_mark_eV": -6.3, "upper_mark_eV": -3.5}, "In 5s": {"electrons_per_atom": 1.4, "centre_eV": -5.41, "lower_mark_eV": -8.1, "upper_mark_eV": -1.1}, "In 5p": {"electrons_per_atom": 2.0, "centre_eV": -3.56, "lower_mark_eV": -7.4, "upper_mark_eV": -0.5}, "Bi 6s": {"electrons_per_atom": 1.9, "centre_eV": -10.98, "lower_mark_eV": -12.3, "upper_mark_eV": -4.4}, "Bi 6p": {"electrons_per_atom": 3.2, "centre_eV": -3.11, "lower_mark_eV": -6.3, "upper_mark_eV": -0.6}}, "states_at_the_fermi_level_per_eV_per_atom": 0.35, "mean_states_per_eV_per_atom_in_ranges_from_the_fermi_level": {"−1.5 to 0 eV": 0.4, "−0.3 to 0 eV": 0.36, "0 to 0.3 eV": 0.35, "0 to 1.5 eV": 0.37}, "shares_at_the_fermi_level_percent": {"Bi 6p": 38, "In 5p": 26, "Au 5d": 13, "In 5s": 8, "Bi 6s": 2, "the rest": 13}, "states_at_the_fermi_level_per_eV_per_atom_of_its_element": {"Au 5d": 0.089, "In 5s": 0.11, "In 5p": 0.37, "Bi 6s": 0.03, "Bi 6p": 0.53}}, "ground_state": {"method": "r²SCAN", "program": "our DFT code", "energy_above_hull_meV_per_atom": 0, "magnetic_order": "none"}, "notes_on_the_results": {"notes": ["Within 1.5 eV of the Fermi level the density of states, per eV and atom and averaged over about 0.1 eV, is highest (0.47) at −1.40 eV. Within 1.5 eV of the Fermi level it is lowest (0.33) at +1.05 eV.", "The remaining notes are on the crystal's structure and ground state.", "Learned potentials relaxed some other structures of this formula and put them higher, and DFT didn't calculate them, so one may still be lower."]}, "run_times": {"this_property": ["Our DFT code, r²SCAN single point with density of states (8 atoms, 280 k-points, 1,620-point k-mesh for the density of states): 22 s on 16 vCPUs (AMD EPYC)."]}}